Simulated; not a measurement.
{"formula": "K(O2)4", "space_group": "P1", "property": "orbital make-up of the electronic states", "method": {"name": "r²SCAN, with Löwdin's projections of the states", "program": "our DFT code", "known_error": "In our tests on 61 crystals, our DFT code and VASP agreed within 0.05 eV on a centre and 1 point on a share nine times in ten, but another choice of orbitals often changes a share by 10 to 60% of itself, and typically moves a centre by 0.1 eV, or by 0.3 for an early metal's d and 0.7 for a metal's p."}, "notes": ["Our DFT code projects the states on free atoms' orbitals, made orthogonal by Löwdin's method, and our own script averages over energy, so counts and shares are approximate.", "A shell's centre is the mean energy of the middle 80% of its filled states, over all its element's atoms, and its marks are the means around their 10% and 90% points. Its count includes its share of the bonds, so a formally empty shell has one too.", "What a shell has below the lowest energy that is counted, as in the 2s bands of N, O and F, is left out, so its count can be short.", "Energies are from the valence-band top, and states are counted down to −12 eV, or −17 for K 3p. A shell may have gaps between its marks, so its centre is a mean and needn't be a level. Weight in a distant band can pull a mark far out, and the centre too.", "The shares of the highest filled and the lowest empty state are means over any states that are degenerate with them. Those within 0.3 eV can differ, since a flatter band nearby can outweigh that state.", "The rest of the states lies in shells that aren't named, such as most elements' outer s, or in no orbital, as between the atoms. Most metals' empty p shells aren't projected on, so their neighbours' counts and shares take in part of that weight.", "The remaining notes are on the crystal's structure and ground state.", "Where the moments lie on non-metals, the gap in r²SCAN can be far narrower than a hybrid functional's.", "r²SCAN can choose the wrong magnetic order, or give one to a crystal that really has none."], "values": {"filled_shells": {"K 3p": {"electrons_per_atom": 6.0, "centre_eV": -13.82, "lower_mark_eV": -14.1, "upper_mark_eV": -13.7}, "O 2p": {"electrons_per_atom": 3.9, "centre_eV": -6.26, "lower_mark_eV": -9.3, "upper_mark_eV": -1.7}}, "shares_within_0.3_eV_of_the_valence_band_top_percent": {"O 2p": 98, "the rest": 2}, "shares_within_0.3_eV_of_the_conduction_band_bottom_percent": {"O 2p": 98, "the rest": 2}, "shares_of_the_highest_filled_state_percent": {"O 2p": 98, "the rest": 2}, "shares_of_the_lowest_empty_state_percent": {"O 2p": 97, "the rest": 3}, "other_spins_edge_below_the_valence_band_top_eV": 1.1, "other_spins_edge_above_the_conduction_band_bottom_eV": 0.17, "top_and_bottom_have_opposite_spins": false}, "structure": {"cell": {"a": 5.064, "b": 5.317, "c": 6.039, "alpha": 100.49, "beta": 94.18, "gamma": 110.12}, "sites": [["K", "1a", 0, 0, 0], ["O", "1a", 0.0975, 0.1008, 0.5764], ["O", "1a", 0.165, 0.2906, 0.4769], ["O", "1a", 0.2859, 0.5415, 0.0207], ["O", "1a", 0.3822, 0.7212, 0.9092], ["O", "1a", 0.5131, 0.9237, 0.4208], ["O", "1a", 0.5743, 0.1047, 0.3162], ["O", "1a", 0.6487, 0.286, 0.8383], ["O", "1a", 0.731, 0.4754, 0.737]], "relaxed_in": "r²SCAN", "starting_structure": "a guess, made by putting other elements into another crystal's structure, and relaxing or resizing it with learned potentials"}, "ground_state": {"method": "r²SCAN", "program": "our DFT code", "energy_above_hull_meV_per_atom": 14, "magnetic_order": "ferrimagnetic"}, "notes_on_the_results": {"notes": ["The highest energy at which K 3p holds most of the states is −13.53 eV, and the next band begins 3.75 eV above that.", "The remaining notes are on the crystal's structure and ground state.", "The crystal's relaxation began in space group C2 with 9 atoms in the primitive cell, and didn't keep that symmetry."]}, "run_times": {"this_property": ["Our DFT code, r²SCAN single point with density of states (9 atoms, 180 k-points, 1,440-point k-mesh for the density of states, spin-polarised): 1.8 min on 16 vCPUs (Intel Xeon)."]}}